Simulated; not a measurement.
{"formula": "BaCm(PO4)2", "space_group": "C2/c", "property": "plasma frequency and Fermi velocity", "method": {"name": "r²SCAN", "program": "The DFT code and BoltzTraP2 26.3.1", "known_error": "In our tests on 28 metals, its plasma frequencies missed the measured ones by 13% in the median and were mostly too high, most of all in the magnets Fe and FeSn, at 1.7 and 2.6 times the measured."}, "notes": ["BoltzTraP2 interpolated the bands from 1403 irreducible k-points. The sums over the Fermi surface are at 300 K, without spin–orbit coupling. The plasma frequency is Drude's, unscreened. All electrons are taken to have one mean free path λ, which isn't calculated. Correlations that make electrons heavier are left out.", "In reality an actinide's 5f bands are much changed by spin–orbit coupling and by correlation, which are left out, so these figures are only a rough guide wherever those bands reach the Fermi level.", "These are the figures of the magnetic order that is given, and can change much with that order.", "The remaining notes are on the crystal's structure and ground state.", "Nearly all the compounds of Cm from which the hull is built are copies of like elements' compounds, so a missing competing phase is likelier than usual.", "A partly filled 5f shell has several states in r²SCAN, and a calculation can end in one that is up to 0.1 eV per atom above the lowest, with another gap and another ranking of the magnetic orders.", "The ground state's moments on curium are the spins alone, without the orbital moments that spin–orbit coupling brings. The real moments on curium, and their order, may be quite different, or they may vanish.", "r²SCAN can choose the wrong magnetic order in a metal."], "values": {"plasma_frequency_eV": 0.72, "rms_fermi_velocity_1e5_m_per_s": 0.78, "resistivity_times_mean_free_path_1e-16_ohm_m2": 81.9, "lowest_plasma_frequency_eV": 0.41, "highest_plasma_frequency_eV": 0.98, "resistivity_times_mean_free_path_along_best_axis_1e-16_ohm_m2": 50.2, "resistivity_times_mean_free_path_along_worst_axis_1e-16_ohm_m2": 181, "spin_polarisation_of_current_percent": 100}, "structure": {"cell": {"a": 12.684, "b": 5.38, "c": 9.513, "beta": 102.41}, "sites": [["Ba", "4c", 0.25, 0.25, 0], ["Cm", "4e", 0, 0.1811, 0.25], ["P", "8f", 0.0898, 0.2655, 0.6098], ["O", "8f", 0.0292, 0.1906, 0.9096], ["O", "8f", 0.1127, 0.4798, 0.1822], ["O", "8f", 0.1248, 0.2785, 0.4645], ["O", "8f", 0.1521, 0.0549, 0.7037]], "relaxed_in": "r²SCAN", "starting_structure": "a guess, made by putting other elements into another crystal's structure, with its cell estimated from like compounds, by learned potentials and a fit to DFT's volumes"}, "ground_state": {"method": "r²SCAN", "program": "dft", "energy_above_hull_meV_per_atom": 75, "magnetic_order": "ferromagnetic"}, "notes_on_the_results": {"notes": ["The plasma frequency is 0.98 eV at 3° from c, 0.65 along b and 0.41 at 3° from the normal to the bc plane, with a root mean square of 0.72.", "The resistivity times λ is 50.2 × 10⁻¹⁶ Ω m² at 3° from c, 89.3 along b and 181 at 3° from the normal to the bc plane, with a harmonic mean of 81.9.", "The mean plasma frequency is 0.72 eV for the majority spin and 0.00 eV for the minority spin, which add in squares. In these sums the two spins have 0.42 and 0.00 states per eV and atom. With one relaxation time, the current's spin polarisation is 100%, in favour of the majority spin.", "The remaining notes are on the crystal's structure and ground state.", "The ground state's Fermi level lies about 0.2 eV below a gap of about 3.5 eV, with 2 holes between them for every 24 atoms. r²SCAN puts the filled 5f levels of curium too high and the empty ones too low, which can close a gap, and then makes its magnetic order unreliable. Such salts are usually insulators, so the real crystal may well have a gap."]}, "run_times": {"this_property": ["r²SCAN single point with band energies, 11 runs (24 atoms, 300 k-points, spin-polarised): from 70 s (bands at 69 k-points) to 4.9 min (bands at 351 k-points) on 16 vCPUs, summing to 35 min.", "BoltzTraP2, band interpolation and Boltzmann transport, 4 runs (24 atoms, 14 bands): from 5 s (69 irreducible k-points) to 14 s (1,403 irreducible k-points) on 4 vCPUs (AMD EPYC), summing to 29 s.", "Together these used 9.4 vCPU-hours."]}}